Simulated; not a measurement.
{"formula": "Sr(OH)At", "space_group": "Pnma", "property": "Bader charges", "method": {"name": "r²SCAN, with Bader's analysis of the density", "program": "our DFT code", "known_error": "In our tests on over 100 crystals, our DFT code's and VASP's mean charges of an element differed by 0.01 e in the median, and by about 0.3 e at most, in perchlorates, where our DFT code's match a calculation with all the electrons."}, "notes": ["A Bader charge is not an oxidation state: in a salt it's usually smaller, and in an alloy it also counts how the atoms share the space.", "Our own script averages the atoms' charges, and gives any maximum of the density on a bond between two like atoms of a non-metal or metalloid to those atoms.", "The values leave out spin–orbit coupling.", "The remaining notes are on the crystal's structure and ground state.", "Nearly all the compounds of At from which the hull is built are copies of like elements' compounds, so a missing competing phase is likelier than usual.", "Spin–orbit coupling, left out unless a result names it, is strong in At. In our r²SCAN tests it raised four astatides' formation energies by 0.2 eV per At atom, lowered KAtF₄'s by as much, and narrowed the astatides' gaps by up to 0.9 eV.", "The gap in r²SCAN is typically 20 to 30% too narrow, by our tests.", "With spin–orbit coupling a gap in r²SCAN is usually too narrow, so it needn't be nearer the real one than the gap without."], "structure": {"cell": {"a": 7.945, "b": 4.314, "c": 11.056}, "sites": [["Sr", "4c", 0.1738, 0.25, 0.0753], ["O", "4c", 0.3706, 0.25, 0.4706], ["H", "4c", 0.2912, 0.25, 0.4045], ["At", "4c", 0.4743, 0.25, 0.8203]], "relaxed_in": "r²SCAN", "starting_structure": "a guess, made by putting other elements into another crystal's structure, with its cell estimated from like compounds, by learned potentials and a fit to DFT's volumes"}, "values": {"mean_charges_e": {"Sr": 1.61, "O": -1.37, "H": 0.54, "At": -0.78}, "mean_basin_volumes_Å3": {"Sr": 19.7, "O": 17.7, "H": 3.2, "At": 54.0}}, "ground_state": {"method": "r²SCAN", "program": "our DFT code", "energy_above_hull_meV_per_atom": 0, "magnetic_order": "none"}, "run_times": {"this_property": ["Our DFT code, r²SCAN single point with Bader charges (16 atoms, 120 k-points): 36 s on 4 vCPUs (Intel Xeon)."]}}